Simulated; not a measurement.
{"reaction": "Rh(Me-amd)(CO)2 + HCl → RhH(Me-amd)Cl(CO)2", "what": "Oxidative addition in the gas: the metal inserts into the Cl–H bond of HCl.", "abbreviations": {"Me-amd": "N,N'-dimethylacetamidinate, C4H9N2"}, "about": "One reaction of two uncharged molecules in the gas. The first is a precursor for atomic layer or chemical vapour deposition, a fragment of one or the product of its earlier exchanges, and the other a co-reactant, etchant, by-product or radical that it may meet. Such reactions run where doses overlap, and are only analogues of those on a surface. The reaction was listed by rule, so the same pair may react faster in another way, and its molecules may never have been made. Each is taken as a monomer, though some, such as BH3 and many of Al's, dimerise. Formulas show which atoms are joined, and no multiple bonds.", "method": {"program": "PySCF 2.15.1, in Gaussian basis sets with density fitting. Elements beyond Kr have scalar-relativistic core potentials, and lighter ones no relativity.", "search": "The learned potential OrbMol-v2 searched each molecule's shapes, conformers and spins. It sought the path from random guesses with the bonds half made, and by drawing the free molecules together, and followed each saddle down on both sides. Isomers of one complex are taken to interconvert freely.", "structures": "The lowest few forms of each molecule and the lowest path's saddles were relaxed in ωB97X-D3(BJ), in def2-TZVP with def2-SVP on C and H. So were that path's intermediates, and the reactants' complex and the deepest one where the potential binds them by over 34 kJ/mol, in one whole spin. That functional also gave the harmonic vibrations (by finite differences), the dipoles, the Mayer bond orders and the Hirshfeld charges, whose free atoms are spherical, spin-restricted Hartree–Fock ones.", "energies": "Single points on those structures in def2-TZVPD, with no counterpoise correction. ωB97M-V is the main method, and each molecule has the spin that is lowest in it. Open shells are unrestricted, and so is a singlet saddle, pair's complex or molecule with a partly filled d shell, where ωB97X-D3(BJ) finds that lower. Those states were tested for stability only in that functional, from which the others start. The d⁰ molecules of Cr, Ru and Os were tested too, unless a doubt says otherwise, but are taken as open shells only where all four functionals prefer that by 8 kJ/mol or more, since exact exchange favours it. Other singlet molecules are restricted and untested. r²SCAN has no exact exchange, and usually puts barriers too low. Spin–orbit coupling is left out, but for the levels of free O, OH and halogen atoms, which are from separate first-order PBE0 runs in our DFT code.", "thermal_terms": "Ideal gases at 1 bar, of rigid rotors with unscaled harmonic vibrations, each in one conformer. The entropy of modes under about 100 cm⁻¹ is damped by Grimme's formula. All the methods share these terms.", "rates": "Transition-state theory from the free reactants over each saddle, with Eckart's tunnelling. That is in series with their meeting, as hard spheres 5 Å across, and with the products' parting, by detailed balance with such a meeting (or for a single product, with its falling apart at kT/h). They're forward rates, in the limit of high pressure, with any complex in a steady state. An error of 10 kJ/mol changes one eightfold at 300 °C. The shared entropies' error can be tenfold too, and isn't in the spread."}, "known_errors": ["Against measurements on small molecules, ωB97M-V missed three of our five marks. Its reaction enthalpies are off by 7 kJ/mol on average (8%) in 27 cases with no transition metal, which passed, and by 20 (24%) in 14 with one, which missed. Its 16 rates of abstraction are off threefold on average, which passed. Its 12 other rates are off twentyfold, and their changes between like cases by 106%, which missed. The worst are its only two of transition metals: Ti(NMe2)4 with NH3 is ten million times too slow, for no known reason, and Fe(CO)4 with H2, which changes spin, 20,000 times too fast. Its 20 activation energies are off by 7 kJ/mol (42%), which missed. In that order CCSD(T), which lacks that Ti case, is off by 6%, 16%, elevenfold, eightfold and 21%. Four more cases have no calculated rate. Nearly all the rates are of silanes and germanes, and none is of Mo, W, Ru, Rh or Ir, nor of an exchange between centres, a silylation, an addition to an oxo or a transfer of O.", "In 47 random cases with a rate, most of them small, a separate search from other random starts gave one over ten times higher in 1 (2%), by 300,000 times, and over ten times lower in 2.", "DFT refines only the potential's lowest saddle for a stage, unless that fails. "], "molecules": {"Rh(Me-amd)(CO)2": {"spin": "singlet", "charges_e": ["Rh +0.22"], "dipole_D": 3.68, "symmetry_number": 1}, "HCl": {"spin": "singlet", "reacting_bonds": ["Cl–H 1.28 Å, order 0.99"], "charges_e": ["Cl -0.13"], "dipole_D": 1.26, "symmetry_number": 1}, "RhH(Me-amd)Cl(CO)2": {"spin": "singlet", "reacting_bonds": ["Rh–Cl 2.45 Å, order 0.80", "Rh–H 1.54 Å, order 0.86"], "charges_e": ["Rh +0.38"], "dipole_D": 3.54, "symmetry_number": 1}}, "the_parted_bond_in_the_product": "Cl–H 3.99 Å, order 0.06", "reaction_enthalpy_at_298_K_kJ_mol": {"ωB97M-V": -23.9, "PW6B95-D3(BJ)": -11.5, "PBE0-D3(BJ)": -16.1, "r²SCAN-D4": -32.0, "range": "20.5 kJ/mol, 98% of their mean size", "signs": "agree"}, "of_which_zero_point_kJ_mol": 10.8, "reaction_entropy_at_298_K_J_mol_K": -156.8, "ωB97M-V_reaction_free_energy_at_1_bar_kJ_mol": {"100 °C": 34.6, "200 °C": 50.3, "300 °C": 65.9, "400 °C": 81.3}, "paths": [{"whole_spin": "singlet", "tries": 160, "path": "The lowest found. A lower one may exist.", "stages": [{"saddle_between": "the reactants' complex and the product, by descents on the potential, whose saddle is like this one", "imaginary_mode_cm-1": "677i", "enthalpy_over_the_free_reactants_at_298_K_kJ_mol": {"ωB97M-V": 67.6, "PW6B95-D3(BJ)": 69.7, "PBE0-D3(BJ)": 59.9, "r²SCAN-D4": 38.8, "range": "30.9 kJ/mol, 52% of their mean size", "signs": "agree"}, "of_which_zero_point_kJ_mol": 2.1, "entropy_at_298_K_J_mol_K": -147.1, "parting": ["Cl–H 1.75 Å, order 0.31"], "forming": ["Rh–Cl 2.56 Å, order 0.61", "Rh–H 1.58 Å, order 0.61"], "charge_on_the_first_reactants_atoms_e": 0.27, "structure_Å": "Rh 0.00 0.00 0.00; C -1.14 -0.70 2.83; H -1.26 -1.53 3.55; H -2.14 -0.27 2.62; H -0.54 0.08 3.32; N -0.45 -1.13 1.63; C -0.91 -2.15 0.88; C -1.97 -3.10 1.34; H -1.85 -3.34 2.40; H -1.97 -4.03 0.75; H -2.96 -2.61 1.21; N -0.38 -2.11 -0.33; C -0.88 -2.91 -1.42; H -0.92 -3.98 -1.16; H -0.21 -2.80 -2.28; H -1.89 -2.60 -1.74; C 1.41 0.85 0.87; O 2.27 1.35 1.44; C 0.41 0.75 -1.73; O 0.61 1.19 -2.75; Cl -2.49 0.49 -0.30; H -1.00 1.19 0.27"}], "lowest_complexes_found": [{"what": "the reactants' complex", "enthalpy_over_the_free_reactants_at_298_K_kJ_mol": {"ωB97M-V": -27.0, "PW6B95-D3(BJ)": -26.9, "PBE0-D3(BJ)": -32.7, "r²SCAN-D4": -36.7, "range": "9.8 kJ/mol, 32% of their mean size", "signs": "agree"}, "entropy_at_298_K_J_mol_K": -134.5, "parting": ["Cl–H 1.32 Å, order 0.86"], "forming": ["Rh–Cl 3.44 Å, order 0.10", "Rh–H 2.15 Å, order 0.09"], "charge_on_the_first_reactants_atoms_e": 0.09}]}], "rates": {"°C": [100, 200, 300, 400], "log10_rate_constant_cm3_per_molecule_and_s": {"ωB97M-V": [-23.4, -21.3, -19.9, -18.9], "PW6B95-D3(BJ)": [-23.7, -21.5, -20.1, -19.0], "PBE0-D3(BJ)": [-22.4, -20.5, -19.2, -18.3], "r²SCAN-D4": [-19.4, -18.1, -17.3, -16.6], "range": [4.3, 3.4, 2.8, 2.4]}, "ωB97M-V_log10_chance_per_collision": [-14.0, -12.0, -10.6, -9.6], "ωB97M-V_limited_at_300_°C_by": "a saddle", "ωB97M-V_tunnelling_factor_at_the_highest_saddle": [1.4, 1.2, 1.1, 1.1]}, "doubts": ["A single product has to lose its energy in collisions, so at a reactor's low pressure the rate can be far lower, or the product may fall apart in another way.", "Some of these results are doubtful; see the notes after them."], "notes_on_the_results": {"doubts": ["In ωB97X-D3(BJ) RhH(Me-amd)Cl(CO)2 has a singlet form at least 56 kJ/mol lower, in which a new N–H bond has formed and a ligand has left the Rh, so it may not last.", "The product's values are for its lowest isomer, whose new ligands are 176° apart. The path may end in a higher isomer that has them side by side, and no way between the two was sought."]}, "run_times": ["search over shapes, conformers and spins, with the learned potential OrbMol-v2, 3 runs (2 to 22 atoms): 10 to 201 s each on 4 vCPUs (AMD EPYC).", "ωB97X-D3(BJ) relaxations and vibrations, and single points in four functionals, in PySCF, 2 runs (20 to 22 atoms): 1,319 to 3,275 s each on 16 vCPUs (AMD EPYC).", "ωB97X-D3(BJ) relaxations and vibrations, and single points in four functionals, in PySCF (2 atoms): 8 s on 4 vCPUs (AMD EPYC).", "search for a reaction's path, with the learned potential OrbMol-v2, 2 runs (22 atoms): 1,071 to 1,267 s each on 16 vCPUs (AMD EPYC).", "ωB97X-D3(BJ) saddle search and vibrations, and single points in four functionals, in PySCF (22 atoms): 1,620 s on 16 vCPUs (AMD EPYC).", "ωB97X-D3(BJ) relaxation of a complex, its vibrations, and single points in four functionals, in PySCF (22 atoms): 2,581 s on 16 vCPUs (AMD EPYC)."]}